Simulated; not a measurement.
{"series": "Ir in place of Ta at the dislocations of Ta", "what_changes": "the dislocation", "about": "These values are gathered from the members' own records, and the series may have further members that aren't given here. A pair of members is compared in the methods that have both. The methods disagree on it if two put it in opposite orders, each by more than any stated margin, and it's otherwise too close to tell if one is within that margin. Signs are counted likewise. A percentage is null where the mean size is within the margin. Agreement between methods doesn't show that they're right.", "quantities": [{"quantity": "the binding energy at the best place found, in eV (positive for attraction)", "methods_and_checks": ["Plane-wave PAW DFT, on periodic arrays of dislocations 1 to 4 nm apart. PBEsol relaxed the structures, or RPBE those of Fe, Co and Ni, and the other methods are single points. This kind of calculation narrowly missed its check against measurements. r²SCAN gave 9 of 13 bindings within a factor of 1.5 (median error 18%), while H in Al, N in Fe, O in Ta and Ag in Al were 36 to 70% too weak. Differences between like cases had 13 of 16 signs right, but a median error of 53%, where 50% was allowed. That covers only the hosts Al, Fe, Ni, Cu, Ag, Ta and W."], "members": [{"member": "1/2⟨111⟩ 71° mixed dislocation", "PBEsol": 0.24, "r²SCAN": 0.31, "RPBE": 0.33}, {"member": "1/2⟨111⟩ edge dislocation", "PBEsol": 0.17, "r²SCAN": 0.21, "RPBE": 0.23}, {"member": "1/2⟨111⟩ screw dislocation", "note": "Its record lists doubts.", "PBEsol": -0.08, "r²SCAN": -0.07, "RPBE": -0.05}, {"member": "⟨100⟩ edge dislocation", "PBEsol": 0.72, "r²SCAN": 0.82, "RPBE": 0.81}], "agreement": {"margin": 0.03, "all methods": {"on_each_member's_sign": {"agree": 4, "disagree": 0}, "on_each_pair's_order": {"agree": 6, "disagree": 0}}, "r²SCAN against PBEsol": {"on_each_member's_sign": {"agree": 4, "disagree": 0}, "on_each_pair's_order": {"agree": 6, "disagree": 0}, "mean_difference": 0.055, "mean_absolute_difference_as_percent_of_the_mean_size": 18.2, "mean_absolute_difference_in_changes_between_members_as_percent_of_their_mean_size": 12.1}, "RPBE against PBEsol": {"on_each_member's_sign": {"agree": 4, "disagree": 0}, "on_each_pair's_order": {"agree": 6, "disagree": 0}, "mean_difference": 0.0675, "mean_absolute_difference_as_percent_of_the_mean_size": 22.3, "mean_absolute_difference_in_changes_between_members_as_percent_of_their_mean_size": 8.5}}}]}